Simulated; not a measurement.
{"series": "Adsorption of O on monoclinic HfO₂(001)", "what_changes": "how the surface is ended", "about": "These values are gathered from the members' own records, and the series may have further members that aren't given here. A pair of members is compared in the methods that have both. The methods disagree on it if two put it in opposite orders, each by more than any stated margin, and it's otherwise too close to tell if one is within that margin. Signs are counted likewise. A percentage is null where the mean size is within the margin. Agreement between methods doesn't show that they're right.", "quantities": [{"quantity": "adsorption energy, in eV", "methods_and_checks": ["Plane-wave PAW DFT, with one adsorbate in a periodic slab's cell. A learned potential proposed the poses, r²SCAN+rVV10 relaxed the best, and the other functionals took its lowest structure, which they relaxed again on metals and left as it was elsewhere, so another form may be lower in them. Each value is for the lowest structure found in which the adsorbate stays whole, counted from the clean slab and the free adsorbate, and is negative for binding. A member that reacted in every start, or in effect in its lowest structure, is missing. Reactions weren't searched for and no barrier was calculated, so a member with no remark on a lower product may be only metastable too. Members can also differ in their cell, as each one's coverage shows, and unlike surfaces in their slab's thickness and in how fully they're ended."], "members": [{"member": "bare monoclinic HfO₂(001)", "note": "0.9 per nm²; O bonded to the surface's Hf at 2.09 Å; counted from a metastable form of the clean slab; its class is unchecked against measurements", "r²SCAN+rVV10": -3.0, "rev-vdW-DF2": -3.22, "RPBE-D3": -2.74, "HSE06-D3": -2.82, "ωB97M-V": -2.88}, {"member": "fluorinated monoclinic HfO₂(001), with 7.6 bridging F per nm²", "note": "0.9 per nm²; O bonded to the surface's Hf at 2.07 Å; counted from a metastable form of the clean slab; its class is unchecked against measurements", "r²SCAN+rVV10": -2.0, "rev-vdW-DF2": -2.26, "RPBE-D3": -1.75, "HSE06-D3": -1.75, "ωB97M-V": -1.88}, {"member": "aminated monoclinic HfO₂(001), with 3.8 bridging NH₂ and 3.8 bridging OH per nm²", "note": "0.9 per nm²; O bonded to the surface's Hf at 2.07 Å, with 1 Hf–N bond of the slab opened; counted from a metastable form of the clean slab; the search also met a lower product of a reaction, at -3.43 eV in r²SCAN+rVV10; its class is unchecked against measurements", "r²SCAN+rVV10": -3.09, "rev-vdW-DF2": -3.41, "RPBE-D3": -3.06, "HSE06-D3": -2.96, "ωB97M-V": -3.01}, {"member": "hydroxylated monoclinic HfO₂(001), with 7.6 bridging OH per nm²", "note": "0.9 per nm²; O bonded to the surface's Hf at 2.07 Å, hydrogen-bonded; its class is unchecked against measurements", "r²SCAN+rVV10": -2.33, "rev-vdW-DF2": -2.64, "RPBE-D3": -2.16, "HSE06-D3": -2.15, "ωB97M-V": -2.21}], "agreement": {"margin": 0.05, "all methods": {"on_each_member's_sign": {"agree": 4, "disagree": 0}, "on_each_pair's_order": {"agree": 6, "disagree": 0}}, "rev-vdW-DF2 against r²SCAN+rVV10": {"on_each_member's_sign": {"agree": 4, "disagree": 0}, "on_each_pair's_order": {"agree": 6, "disagree": 0}, "mean_difference": -0.278, "mean_absolute_difference_as_percent_of_the_mean_size": 10.7, "mean_absolute_difference_in_changes_between_members_as_percent_of_their_mean_size": 8.9}, "RPBE-D3 against r²SCAN+rVV10": {"on_each_member's_sign": {"agree": 4, "disagree": 0}, "on_each_pair's_order": {"agree": 6, "disagree": 0}, "mean_difference": 0.177, "mean_absolute_difference_as_percent_of_the_mean_size": 6.8, "mean_absolute_difference_in_changes_between_members_as_percent_of_their_mean_size": 19.5}, "HSE06-D3 against r²SCAN+rVV10": {"on_each_member's_sign": {"agree": 4, "disagree": 0}, "on_each_pair's_order": {"agree": 6, "disagree": 0}, "mean_difference": 0.185, "mean_absolute_difference_as_percent_of_the_mean_size": 7.1, "mean_absolute_difference_in_changes_between_members_as_percent_of_their_mean_size": 9.1}, "ωB97M-V against r²SCAN+rVV10": {"on_each_member's_sign": {"agree": 4, "disagree": 0}, "on_each_pair's_order": {"agree": 6, "disagree": 0}, "mean_difference": 0.11, "mean_absolute_difference_as_percent_of_the_mean_size": 4.2, "mean_absolute_difference_in_changes_between_members_as_percent_of_their_mean_size": 3.0}}}]}